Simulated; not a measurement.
{"formula": "Ni25Ge9", "space_group": "P-3", "property": "Bader charges", "method": {"name": "r²SCAN, with Bader's analysis of the density", "program": "our DFT code", "known_error": "In our tests on over 100 crystals, our DFT code's and VASP's mean charges of an element differed by 0.01 e in the median, and by about 0.3 e at most, in perchlorates, where our DFT code's match a calculation with all the electrons."}, "notes": ["Sites are numbered by element in the order of the structure's list, and are given only where an element's atoms differ by 0.05 e or more.", "A Bader charge is not an oxidation state: in a salt it's usually smaller, and in an alloy it also counts how the atoms share the space.", "Our own script averages the atoms' charges, and gives any maximum of the density on a bond between two like atoms of a non-metal or metalloid to those atoms.", "Electrons between the atoms, as in an electride, count as an atom's unless the density has a maximum there."], "values": {"mean_charges_e": {"Ni": -0.05, "Ge": 0.14}, "charges_of_unlike_sites_e": {"Ni1": 0.02, "Ni2": -0.09, "Ni3": -0.09, "Ni4": -0.05, "Ni5": -0.09, "Ni6": -0.04, "Ni7": -0.01, "Ge1": 0.18, "Ge2": 0.16, "Ge3": 0.13}, "mean_basin_volumes_Å3": {"Ni": 10.9, "Ge": 12.5}}, "structure": {"cell": {"a": 6.774, "c": 9.693}, "sites": [["Ni", "1a", 0, 0, 0], ["Ni", "2c", 0, 0, 0.253], ["Ni", "2d", "1/3", "2/3", 0.0987], ["Ni", "2d", "1/3", "2/3", 0.7356], ["Ni", "6g", 0.041, 0.3438, 0.5751], ["Ni", "6g", 0.0558, 0.6859, 0.9324], ["Ni", "6g", 0.0587, 0.3865, 0.3142], ["Ge", "1b", 0, 0, 0.5], ["Ge", "2d", "1/3", "2/3", 0.4714], ["Ge", "6g", 0.0085, 0.6691, 0.1777]], "relaxed_in": "r²SCAN", "starting_structure": "a guess, made by putting other elements into another crystal's structure, and relaxing or resizing it with learned potentials"}, "ground_state": {"method": "r²SCAN", "program": "our DFT code", "energy_above_hull_meV_per_atom": 39, "magnetic_order": "none"}, "run_times": {"this_property": ["Our DFT code, r²SCAN single point with Bader charges (34 atoms, 288 k-points): 2.5 min on 16 vCPUs (Intel Xeon)."]}}